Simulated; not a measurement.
{"series": "The (11-20) films of MoP (WC type), with O on the upper face", "what_changes": "the thickness", "about": "These values are gathered from the members' own records, and the series may have further members that aren't given here. A pair of members is compared in the methods that have both. The methods disagree on it if two put it in opposite orders, each by more than any stated margin, and it's otherwise too close to tell if one is within that margin. Signs are counted likewise. A percentage is null where the mean size is within the margin. Agreement between methods doesn't show that they're right.", "quantities": [{"quantity": "the ballistic conductance per area along [0001], in 1/(fΩ m²)", "methods_and_checks": ["Plane-wave DFT in VASP, for perfect, free-standing cuts through the crystal, relaxed in r²SCAN, and scaled to each other method's lattice. The cover has one atom in each repeat of the bare film, or 5.6 per nm². It's perfectly ordered, so it changes the bands but scatters nothing. Its atoms lie 3.2 Å apart, in rows that are 5.6 Å apart and run at 0° to [0001] and 90° to [1-100]. PBEsol+SOC has spin–orbit coupling. Sizes are nominal. The ballistic conductance counts the open channels at 300 K, and isn't a resistivity. It hasn't been checked against measurements."], "members": [{"member": "0.65 nm, of Mo4OP4", "note": "A start with moments didn't settle or gave no result, so a lower magnetic state may be missed. It has moments in r²SCAN, unlike the bulk in these runs. r²SCAN tends to overestimate a metal's moments, so they may be too large or spurious. The methods differ by over half on the largest moment, which is part of their spread. In r²SCAN and RPBE the conductance changes by over half within 0.1 eV of the chemical potential, so a small error in the levels would move it much. In r²SCAN two starts ended in different states of the spins. ", "r²SCAN": 0.409, "PBEsol": 0.499, "RPBE": 0.433, "PBEsol+SOC": 0.501}, {"member": "1.13 nm, of Mo7OP7", "note": "It has moments in r²SCAN, unlike the bulk in these runs. r²SCAN tends to overestimate a metal's moments, so they may be too large or spurious. The methods differ by over half on the largest moment, which is part of their spread. PBEsol's state has some spin, which PBEsol+SOC leaves out, so their difference needn't have the size, or even the sign, of spin–orbit coupling's own effect. Of the bare film. In PBEsol and RPBE the conductance changes by over half within 0.1 eV of the chemical potential, so a small error in the levels would move it much.", "r²SCAN": 0.467, "PBEsol": 0.435, "RPBE": 0.409, "PBEsol+SOC": 0.436}], "agreement": {"margin": 0.02, "all methods": {"on_each_member's_sign": {"agree": 2, "disagree": 0}, "on_each_pair's_order": {"agree": 0, "disagree": 1}}, "PBEsol against r²SCAN": {"on_each_member's_sign": {"agree": 2, "disagree": 0}, "on_each_pair's_order": {"agree": 0, "disagree": 1}, "mean_difference": 0.029, "mean_absolute_difference_as_percent_of_the_mean_size": 13.9, "mean_absolute_difference_in_changes_between_members_as_percent_of_their_mean_size": 210.3}, "RPBE against r²SCAN": {"on_each_member's_sign": {"agree": 2, "disagree": 0}, "on_each_pair's_order": {"agree": 0, "disagree": 1}, "mean_difference": -0.017, "mean_absolute_difference_as_percent_of_the_mean_size": 9.4, "mean_absolute_difference_in_changes_between_members_as_percent_of_their_mean_size": 141.4}, "PBEsol+SOC against r²SCAN": {"on_each_member's_sign": {"agree": 2, "disagree": 0}, "on_each_pair's_order": {"agree": 0, "disagree": 1}, "mean_difference": 0.0305, "mean_absolute_difference_as_percent_of_the_mean_size": 14.0, "mean_absolute_difference_in_changes_between_members_as_percent_of_their_mean_size": 212.1}}}, {"quantity": "the ballistic conductance per area along [1-100], in 1/(fΩ m²)", "methods_and_checks": ["Plane-wave DFT in VASP, for perfect, free-standing cuts through the crystal, relaxed in r²SCAN, and scaled to each other method's lattice. The cover has one atom in each repeat of the bare film, or 5.6 per nm². It's perfectly ordered, so it changes the bands but scatters nothing. Its atoms lie 3.2 Å apart, in rows that are 5.6 Å apart and run at 0° to [0001] and 90° to [1-100]. PBEsol+SOC has spin–orbit coupling. Sizes are nominal. The ballistic conductance counts the open channels at 300 K, and isn't a resistivity. It hasn't been checked against measurements."], "members": [{"member": "0.65 nm, of Mo4OP4", "note": "A start with moments didn't settle or gave no result, so a lower magnetic state may be missed. It has moments in r²SCAN, unlike the bulk in these runs. r²SCAN tends to overestimate a metal's moments, so they may be too large or spurious. The methods differ by over half on the largest moment, which is part of their spread. In r²SCAN and RPBE the conductance changes by over half within 0.1 eV of the chemical potential, so a small error in the levels would move it much. In r²SCAN two starts ended in different states of the spins. ", "r²SCAN": 0.156, "PBEsol": 0.21, "RPBE": 0.18, "PBEsol+SOC": 0.207}, {"member": "1.13 nm, of Mo7OP7", "note": "It has moments in r²SCAN, unlike the bulk in these runs. r²SCAN tends to overestimate a metal's moments, so they may be too large or spurious. The methods differ by over half on the largest moment, which is part of their spread. PBEsol's state has some spin, which PBEsol+SOC leaves out, so their difference needn't have the size, or even the sign, of spin–orbit coupling's own effect. Of the bare film. In PBEsol and RPBE the conductance changes by over half within 0.1 eV of the chemical potential, so a small error in the levels would move it much.", "r²SCAN": 0.279, "PBEsol": 0.246, "RPBE": 0.235, "PBEsol+SOC": 0.249}], "agreement": {"margin": 0.02, "all methods": {"on_each_member's_sign": {"agree": 2, "disagree": 0}, "on_each_pair's_order": {"agree": 1, "disagree": 0}}, "PBEsol against r²SCAN": {"on_each_member's_sign": {"agree": 2, "disagree": 0}, "on_each_pair's_order": {"agree": 1, "disagree": 0}, "mean_difference": 0.0105, "mean_absolute_difference_as_percent_of_the_mean_size": 20.0, "mean_absolute_difference_in_changes_between_members_as_percent_of_their_mean_size": 70.7}, "RPBE against r²SCAN": {"on_each_member's_sign": {"agree": 2, "disagree": 0}, "on_each_pair's_order": {"agree": 1, "disagree": 0}, "mean_difference": -0.01, "mean_absolute_difference_as_percent_of_the_mean_size": 15.6, "mean_absolute_difference_in_changes_between_members_as_percent_of_their_mean_size": 55.3}, "PBEsol+SOC against r²SCAN": {"on_each_member's_sign": {"agree": 2, "disagree": 0}, "on_each_pair's_order": {"agree": 1, "disagree": 0}, "mean_difference": 0.0105, "mean_absolute_difference_as_percent_of_the_mean_size": 18.6, "mean_absolute_difference_in_changes_between_members_as_percent_of_their_mean_size": 65.9}}}, {"quantity": "the adsorption energy over half a molecule, in eV", "methods_and_checks": ["Plane-wave DFT in VASP, for perfect, free-standing cuts through the crystal, relaxed in r²SCAN, and scaled to each other method's lattice. The cover has one atom in each repeat of the bare film, or 5.6 per nm². It's perfectly ordered, so it changes the bands but scatters nothing. Its atoms lie 3.2 Å apart, in rows that are 5.6 Å apart and run at 0° to [0001] and 90° to [1-100]. PBEsol+SOC has spin–orbit coupling. Sizes are nominal. The ballistic conductance counts the open channels at 300 K, and isn't a resistivity. It hasn't been checked against measurements."], "members": [{"member": "0.65 nm, of Mo4OP4", "note": "A start with moments didn't settle or gave no result, so a lower magnetic state may be missed. It has moments in r²SCAN, unlike the bulk in these runs. r²SCAN tends to overestimate a metal's moments, so they may be too large or spurious. The methods differ by over half on the largest moment, which is part of their spread. In r²SCAN and RPBE the conductance changes by over half within 0.1 eV of the chemical potential, so a small error in the levels would move it much. In r²SCAN two starts ended in different states of the spins. ", "r²SCAN": -3.37, "PBEsol": -3.29, "RPBE": -3.08}, {"member": "1.13 nm, of Mo7OP7", "note": "It has moments in r²SCAN, unlike the bulk in these runs. r²SCAN tends to overestimate a metal's moments, so they may be too large or spurious. The methods differ by over half on the largest moment, which is part of their spread. PBEsol's state has some spin, which PBEsol+SOC leaves out, so their difference needn't have the size, or even the sign, of spin–orbit coupling's own effect. Of the bare film. In PBEsol and RPBE the conductance changes by over half within 0.1 eV of the chemical potential, so a small error in the levels would move it much.", "r²SCAN": -3.41, "PBEsol": -3.39, "RPBE": -3.19}], "agreement": {"margin": 0.03, "all methods": {"on_each_member's_sign": {"agree": 2, "disagree": 0}, "on_each_pair's_order": {"agree": 1, "disagree": 0}}, "PBEsol against r²SCAN": {"on_each_member's_sign": {"agree": 2, "disagree": 0}, "on_each_pair's_order": {"agree": 1, "disagree": 0}, "mean_difference": 0.05, "mean_absolute_difference_as_percent_of_the_mean_size": 1.5, "mean_absolute_difference_in_changes_between_members_as_percent_of_their_mean_size": 150.0}, "RPBE against r²SCAN": {"on_each_member's_sign": {"agree": 2, "disagree": 0}, "on_each_pair's_order": {"agree": 1, "disagree": 0}, "mean_difference": 0.255, "mean_absolute_difference_as_percent_of_the_mean_size": 7.5, "mean_absolute_difference_in_changes_between_members_as_percent_of_their_mean_size": 175.0}}}]}